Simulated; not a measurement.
{"series": "Thermal ALD from Ti(N(CH3)2)4 and SiH3Cl", "what_changes": "the film or its face", "about": "These values are gathered from the members' own records, and the series may have further members that aren't given here. A pair of members is compared in the methods that have both. The methods disagree on it if two put it in opposite orders, each by more than any stated margin, and it's otherwise too close to tell if one is within that margin. Signs are counted likewise. A percentage is null where the mean size is within the margin. Agreement between methods doesn't show that they're right.", "quantities": [{"quantity": "the lowest temperature at which the precursor by itself goes on depositing its metal, or a carbide, nitride, oxide or phosphide of it, in K", "methods_and_checks": ["Our own mean-field simulations of thermal ALD on one face of the film, every 25 °C from 50 to 650 °C, with rate constants from plane-wave DFT: rev-vdW-DF2's structures and vibrations, and each functional's single points. Doses are 10 Pa of the precursor for 2 s and 100 Pa of each co-reactant for 10 s. optB88-vdW is close kin to rev-vdW-DF2, and RPBE has no dispersion, which can give a molecule a false barrier to landing. The model has only the film's own surface and buries free carbon only where a quantity says so, so it can miss the decomposition that ends a real window. It assumes that by-products never return, so that an uphill cycle can run, that a dose of Si or B limits itself, and that just one layer of a compound film can react in a cycle, and mixes freely. It also assumes that H and a co-reactant's own species don't crowd the precursor's, though in DFT's layers they do. Many windows rest on that, so a note gives rev-vdW-DF2's value with shared crowding where it differs. Each cycle has its own list of steps, whose choice can change a carbon-bearing precursor's growth hundreds of times, and decide whether there is any. A full layer can jam, since a step's products need their whole size in it, which can give a false lack of growth. Growth can be very sensitive to those sizes: making one residue 7% smaller cut one cycle's a hundredfold, and giving fragments that differ only in H their own sizes, in place of one, moved some onsets by over 200 K, in several functionals alike. Growth counts as the film's where it's near its composition, the precursor doesn't go on depositing with its residues, and no one foreign solid stays favoured, with over one atom a nm² of its foreign elements on the face, through all the doses (in unlimited growth, the precursor's) of the last cycle, or of most of the last ones where they swing. One usually is after some dose, so a real film may be impure. Growth doesn't count as self-limited where a longer dose of the precursor, or of a co-reactant with Al or Zn, was found to raise the deposit steeply, to several layers. All four functionals put every checked deposition from a halide, a carbonyl or RuO4 too far uphill, by about half of its enthalpy's mean size, so a lack of growth, or etching, may be false even where they agree. This model missed our pass mark against published processes (70% of each outcome right, and temperatures within 50 K, better than guessing their median and 75% in order). So did an earlier version, whose cases guided its changes. It ran at its own doses, on flat faces, and is fitted to no case, but wasn't built blind to any. Growth counted, self-limited or not, at any temperature that the paper tried, unless one foreign solid stayed favoured. The figures are rev-vdW-DF2's. Its new cases are too few for a pass. Of 6 processes that grew the metal, it grew it in 3, but all of those are just old cases with one more dose. In 6 that grew an oxide or a nitride, it grew no metal, but nothing else either. For 7 precursors, its temperatures of decomposition were a mean 219 K from the published ones (42% of the absolute temperature; +162 K with its sign), or 120 K (23%; +40 K) if their carbon can become graphite, against 85 K for guessing their median. Many of the published ones are only upper bounds, and one is disputed. On the old cases, which are no test of the changes, it grew the metal in 19 of the 24 that did (RPBE in 4, and rev-vdW-DF2 in 2 if every adsorbate crowds every other), and wrongly in 3 of the 11 that didn't. It was off by 78 K (16%; +58 K) in 18 lowest reported temperatures of growth, against 47 K for guessing, and by 267 K (50%; +255 K) in 8 of decomposition, or 126 K (24%; +37 K) with graphite, against 86 K. Temperatures outside 50 to 650 °C count as those ends, and without graphite 9 of the 15 precursors didn't decompose below 650 °C. Most of the processes that grew the metal burn the ligands of Ru, Rh or Ir, and none confirms the model's growth from a chloride, or of a silicide or an aluminide. The model also missed our pass mark on published processes for Co, Cu, Ni, Pt, W and four nitrides, with no silicide or aluminide among them. They were listed beforehand, but the model was then changed after runs on closely related cycles, and a few weren't calculated. In rev-vdW-DF2 it grew the metal in 13 of 15 that did (7 if every adsorbate crowds every other, and 4 in RPBE), though two of those were only a Cu precursor's own decomposition. The count stayed at 13 until more of nitrogen's steps were added, which made it 14, but that came after these results had been seen, so the gain is no test. It grew the metal in just 2 of 12 more that had been set aside as poorer tests. It grew a conducting nitride in 2 of 10 that did, and only from 450 °C. Of 28 that gave an oxide, another nitride or nothing, it wrongly grew the conductor in 11 (4 with that crowding), and nothing in 14. With O₂ or O₃ as the only co-reactant, all 12 processes of Co, Cu, Ni and W really gave oxides, but it gave the metal in 7. It was off by a mean 122 K (23% of the absolute temperature; +89 K with its sign) in 11 lowest reported temperatures of growth, most of all on the nitrides, against 79 K for guessing their median. In 11 temperatures of decomposition, many only bounds and none on Cu or Ni, it was off by 264 K (51%; +264 K), or 135 K (26%; +84 K) with graphite, against 66 K. Those figures count as 650 °C the 2 that didn't grow below that, and the 7 that didn't decompose (1 with graphite)."], "members": [{"member": "C49-TiSi₂(021)", "note": "No temperature can be given in rev-vdW-DF2, r²SCAN+rVV10, optB88-vdW and RPBE. The precursor's carbon has no sink in the model's main runs, so any that stays shuts the face, and limits the growth by assumption. A lack of deposition by the precursor alone, or a window's upper end, is therefore no sign that it's stable. In the other limit, if its carbon can also become graphite with no barrier, which may be too easy, the precursor alone first goes on depositing at 600 °C in rev-vdW-DF2. Only bare C atoms and chains become graphite, so any other fragments can jam the face, and delay that by over 100 K."}, {"member": "C54-TiSi₂(111)", "note": "No temperature can be given in RPBE. With shared crowding, 448 K. Any metal from the precursor by itself grows at this compound face's rates, though it would soon cover the face, so such growth may be false. The precursor's carbon has no sink in the model's main runs, so any that stays shuts the face, and limits the growth by assumption. A lack of deposition by the precursor alone, or a window's upper end, is therefore no sign that it's stable. In the other limit, if its carbon can also become graphite with no barrier, which may be too easy, the precursor alone first goes on depositing at 150 °C in rev-vdW-DF2. Only bare C atoms and chains become graphite, so any other fragments can jam the face, and delay that by over 100 K. Near or below the simulated amounts of C*, DFT's layers rebuild the face or react, so their saturation is unsure, and a real face may go on reacting.", "rev-vdW-DF2": 523.0, "r²SCAN+rVV10": 523.0, "optB88-vdW": 473.0}, {"member": "C54-TiSi₂(131)", "note": "No temperature can be given in rev-vdW-DF2, r²SCAN+rVV10, optB88-vdW and RPBE. The precursor's carbon has no sink in the model's main runs, so any that stays shuts the face, and limits the growth by assumption. A lack of deposition by the precursor alone, or a window's upper end, is therefore no sign that it's stable. In the other limit, if its carbon can also become graphite with no barrier, which may be too easy, the precursor alone first goes on depositing at 375 °C in rev-vdW-DF2. Only bare C atoms and chains become graphite, so any other fragments can jam the face, and delay that by over 100 K."}, {"member": "TiSi(210)", "note": "No temperature can be given in RPBE. With shared crowding, 498 K. Any metal from the precursor by itself grows at this compound face's rates, though it would soon cover the face, so such growth may be false. The precursor's carbon has no sink in the model's main runs, so any that stays shuts the face, and limits the growth by assumption. A lack of deposition by the precursor alone, or a window's upper end, is therefore no sign that it's stable. In the other limit, if its carbon can also become graphite with no barrier, which may be too easy, the precursor alone first goes on depositing at 200 °C in rev-vdW-DF2. Only bare C atoms and chains become graphite, so any other fragments can jam the face, and delay that by over 100 K.", "rev-vdW-DF2": 548.0, "r²SCAN+rVV10": 598.0, "optB88-vdW": 548.0}, {"member": "Ti₅Si₃(0001)", "note": "No temperature can be given in rev-vdW-DF2, r²SCAN+rVV10, optB88-vdW and RPBE. The precursor's carbon has no sink in the model's main runs, so any that stays shuts the face, and limits the growth by assumption. A lack of deposition by the precursor alone, or a window's upper end, is therefore no sign that it's stable. In the other limit, if its carbon can also become graphite with no barrier, which may be too easy, the precursor alone still stops up to 650 °C in rev-vdW-DF2. Other residues, or fragments that don't reach bare C, can still shut the face, so that is no sign of stability either."}], "agreement": {"margin": 25.0, "all methods": {"on_each_member's_sign": {"agree": 2, "disagree": 0}, "on_each_pair's_order": {"agree": 0, "disagree": 0, "too_close_to_tell": 1}}, "r²SCAN+rVV10 against rev-vdW-DF2": {"on_each_member's_sign": {"agree": 2, "disagree": 0}, "on_each_pair's_order": {"agree": 0, "disagree": 0, "too_close_to_tell": 1}, "mean_difference": 25.0, "mean_absolute_difference_as_percent_of_the_mean_size": 4.7, "mean_absolute_difference_in_changes_between_members_as_percent_of_their_mean_size": null}, "optB88-vdW against rev-vdW-DF2": {"on_each_member's_sign": {"agree": 2, "disagree": 0}, "on_each_pair's_order": {"agree": 0, "disagree": 0, "too_close_to_tell": 1}, "mean_difference": -25.0, "mean_absolute_difference_as_percent_of_the_mean_size": 4.7, "mean_absolute_difference_in_changes_between_members_as_percent_of_their_mean_size": null}}}, {"quantity": "the lowest temperature at which one dose of the precursor by itself leaves a C atom a nm² in broken ligands, in K", "methods_and_checks": ["Our own mean-field simulations of thermal ALD on one face of the film, every 25 °C from 50 to 650 °C, with rate constants from plane-wave DFT: rev-vdW-DF2's structures and vibrations, and each functional's single points. Doses are 10 Pa of the precursor for 2 s and 100 Pa of each co-reactant for 10 s. optB88-vdW is close kin to rev-vdW-DF2, and RPBE has no dispersion, which can give a molecule a false barrier to landing. The model has only the film's own surface and buries free carbon only where a quantity says so, so it can miss the decomposition that ends a real window. It assumes that by-products never return, so that an uphill cycle can run, that a dose of Si or B limits itself, and that just one layer of a compound film can react in a cycle, and mixes freely. It also assumes that H and a co-reactant's own species don't crowd the precursor's, though in DFT's layers they do. Many windows rest on that, so a note gives rev-vdW-DF2's value with shared crowding where it differs. Each cycle has its own list of steps, whose choice can change a carbon-bearing precursor's growth hundreds of times, and decide whether there is any. A full layer can jam, since a step's products need their whole size in it, which can give a false lack of growth. Growth can be very sensitive to those sizes: making one residue 7% smaller cut one cycle's a hundredfold, and giving fragments that differ only in H their own sizes, in place of one, moved some onsets by over 200 K, in several functionals alike. Growth counts as the film's where it's near its composition, the precursor doesn't go on depositing with its residues, and no one foreign solid stays favoured, with over one atom a nm² of its foreign elements on the face, through all the doses (in unlimited growth, the precursor's) of the last cycle, or of most of the last ones where they swing. One usually is after some dose, so a real film may be impure. Growth doesn't count as self-limited where a longer dose of the precursor, or of a co-reactant with Al or Zn, was found to raise the deposit steeply, to several layers. All four functionals put every checked deposition from a halide, a carbonyl or RuO4 too far uphill, by about half of its enthalpy's mean size, so a lack of growth, or etching, may be false even where they agree. This model missed our pass mark against published processes (70% of each outcome right, and temperatures within 50 K, better than guessing their median and 75% in order). So did an earlier version, whose cases guided its changes. It ran at its own doses, on flat faces, and is fitted to no case, but wasn't built blind to any. Growth counted, self-limited or not, at any temperature that the paper tried, unless one foreign solid stayed favoured. The figures are rev-vdW-DF2's. Its new cases are too few for a pass. Of 6 processes that grew the metal, it grew it in 3, but all of those are just old cases with one more dose. In 6 that grew an oxide or a nitride, it grew no metal, but nothing else either. For 7 precursors, its temperatures of decomposition were a mean 219 K from the published ones (42% of the absolute temperature; +162 K with its sign), or 120 K (23%; +40 K) if their carbon can become graphite, against 85 K for guessing their median. Many of the published ones are only upper bounds, and one is disputed. On the old cases, which are no test of the changes, it grew the metal in 19 of the 24 that did (RPBE in 4, and rev-vdW-DF2 in 2 if every adsorbate crowds every other), and wrongly in 3 of the 11 that didn't. It was off by 78 K (16%; +58 K) in 18 lowest reported temperatures of growth, against 47 K for guessing, and by 267 K (50%; +255 K) in 8 of decomposition, or 126 K (24%; +37 K) with graphite, against 86 K. Temperatures outside 50 to 650 °C count as those ends, and without graphite 9 of the 15 precursors didn't decompose below 650 °C. Most of the processes that grew the metal burn the ligands of Ru, Rh or Ir, and none confirms the model's growth from a chloride, or of a silicide or an aluminide. The model also missed our pass mark on published processes for Co, Cu, Ni, Pt, W and four nitrides, with no silicide or aluminide among them. They were listed beforehand, but the model was then changed after runs on closely related cycles, and a few weren't calculated. In rev-vdW-DF2 it grew the metal in 13 of 15 that did (7 if every adsorbate crowds every other, and 4 in RPBE), though two of those were only a Cu precursor's own decomposition. The count stayed at 13 until more of nitrogen's steps were added, which made it 14, but that came after these results had been seen, so the gain is no test. It grew the metal in just 2 of 12 more that had been set aside as poorer tests. It grew a conducting nitride in 2 of 10 that did, and only from 450 °C. Of 28 that gave an oxide, another nitride or nothing, it wrongly grew the conductor in 11 (4 with that crowding), and nothing in 14. With O₂ or O₃ as the only co-reactant, all 12 processes of Co, Cu, Ni and W really gave oxides, but it gave the metal in 7. It was off by a mean 122 K (23% of the absolute temperature; +89 K with its sign) in 11 lowest reported temperatures of growth, most of all on the nitrides, against 79 K for guessing their median. In 11 temperatures of decomposition, many only bounds and none on Cu or Ni, it was off by 264 K (51%; +264 K), or 135 K (26%; +84 K) with graphite, against 66 K. Those figures count as 650 °C the 2 that didn't grow below that, and the 7 that didn't decompose (1 with graphite)."], "members": [{"member": "C49-TiSi₂(021)", "note": "None up to 923 K in RPBE. Perhaps lower in rev-vdW-DF2, r²SCAN+rVV10 and optB88-vdW. The precursor's carbon has no sink in the model's main runs, so any that stays shuts the face, and limits the growth by assumption. A lack of deposition by the precursor alone, or a window's upper end, is therefore no sign that it's stable. In the other limit, if its carbon can also become graphite with no barrier, which may be too easy, the precursor alone first goes on depositing at 600 °C in rev-vdW-DF2. Only bare C atoms and chains become graphite, so any other fragments can jam the face, and delay that by over 100 K.", "rev-vdW-DF2": 323.0, "r²SCAN+rVV10": 323.0, "optB88-vdW": 323.0}, {"member": "C54-TiSi₂(111)", "note": "None up to 923 K in RPBE. Perhaps lower in rev-vdW-DF2 and optB88-vdW. Any metal from the precursor by itself grows at this compound face's rates, though it would soon cover the face, so such growth may be false. The precursor's carbon has no sink in the model's main runs, so any that stays shuts the face, and limits the growth by assumption. A lack of deposition by the precursor alone, or a window's upper end, is therefore no sign that it's stable. In the other limit, if its carbon can also become graphite with no barrier, which may be too easy, the precursor alone first goes on depositing at 150 °C in rev-vdW-DF2. Only bare C atoms and chains become graphite, so any other fragments can jam the face, and delay that by over 100 K. Near or below the simulated amounts of C*, DFT's layers rebuild the face or react, so their saturation is unsure, and a real face may go on reacting.", "rev-vdW-DF2": 323.0, "r²SCAN+rVV10": 348.0, "optB88-vdW": 323.0}, {"member": "C54-TiSi₂(131)", "note": "None up to 923 K in RPBE. Perhaps lower in rev-vdW-DF2, r²SCAN+rVV10 and optB88-vdW. The precursor's carbon has no sink in the model's main runs, so any that stays shuts the face, and limits the growth by assumption. A lack of deposition by the precursor alone, or a window's upper end, is therefore no sign that it's stable. In the other limit, if its carbon can also become graphite with no barrier, which may be too easy, the precursor alone first goes on depositing at 375 °C in rev-vdW-DF2. Only bare C atoms and chains become graphite, so any other fragments can jam the face, and delay that by over 100 K.", "rev-vdW-DF2": 323.0, "r²SCAN+rVV10": 323.0, "optB88-vdW": 323.0}, {"member": "TiSi(210)", "note": "None up to 923 K in RPBE. Perhaps lower in rev-vdW-DF2 and optB88-vdW. With shared crowding, 398 K. Any metal from the precursor by itself grows at this compound face's rates, though it would soon cover the face, so such growth may be false. The precursor's carbon has no sink in the model's main runs, so any that stays shuts the face, and limits the growth by assumption. A lack of deposition by the precursor alone, or a window's upper end, is therefore no sign that it's stable. In the other limit, if its carbon can also become graphite with no barrier, which may be too easy, the precursor alone first goes on depositing at 200 °C in rev-vdW-DF2. Only bare C atoms and chains become graphite, so any other fragments can jam the face, and delay that by over 100 K.", "rev-vdW-DF2": 323.0, "r²SCAN+rVV10": 398.0, "optB88-vdW": 323.0}, {"member": "Ti₅Si₃(0001)", "note": "None up to 923 K in RPBE. Perhaps lower in rev-vdW-DF2, r²SCAN+rVV10 and optB88-vdW. The precursor's carbon has no sink in the model's main runs, so any that stays shuts the face, and limits the growth by assumption. A lack of deposition by the precursor alone, or a window's upper end, is therefore no sign that it's stable. In the other limit, if its carbon can also become graphite with no barrier, which may be too easy, the precursor alone still stops up to 650 °C in rev-vdW-DF2. Other residues, or fragments that don't reach bare C, can still shut the face, so that is no sign of stability either.", "rev-vdW-DF2": 323.0, "r²SCAN+rVV10": 323.0, "optB88-vdW": 323.0}], "agreement": {"margin": 25.0, "all methods": {"on_each_member's_sign": {"agree": 5, "disagree": 0}, "on_each_pair's_order": {"agree": 0, "disagree": 0, "too_close_to_tell": 10}}, "r²SCAN+rVV10 against rev-vdW-DF2": {"on_each_member's_sign": {"agree": 5, "disagree": 0}, "on_each_pair's_order": {"agree": 0, "disagree": 0, "too_close_to_tell": 10}, "mean_difference": 20.0, "mean_absolute_difference_as_percent_of_the_mean_size": 6.2, "mean_absolute_difference_in_changes_between_members_as_percent_of_their_mean_size": null}, "optB88-vdW against rev-vdW-DF2": {"on_each_member's_sign": {"agree": 5, "disagree": 0}, "on_each_pair's_order": {"agree": 0, "disagree": 0, "too_close_to_tell": 10}, "mean_difference": 0.0, "mean_absolute_difference_as_percent_of_the_mean_size": 0.0, "mean_absolute_difference_in_changes_between_members_as_percent_of_their_mean_size": null}}}, {"quantity": "the lowest temperature at which the precursor by itself goes on depositing if its carbon can also become graphite with no barrier, in K", "methods_and_checks": ["Our own mean-field simulations of thermal ALD on one face of the film, every 25 °C from 50 to 650 °C, with rate constants from plane-wave DFT: rev-vdW-DF2's structures and vibrations, and each functional's single points. Doses are 10 Pa of the precursor for 2 s and 100 Pa of each co-reactant for 10 s. optB88-vdW is close kin to rev-vdW-DF2, and RPBE has no dispersion, which can give a molecule a false barrier to landing. The model has only the film's own surface and buries free carbon only where a quantity says so, so it can miss the decomposition that ends a real window. It assumes that by-products never return, so that an uphill cycle can run, that a dose of Si or B limits itself, and that just one layer of a compound film can react in a cycle, and mixes freely. It also assumes that H and a co-reactant's own species don't crowd the precursor's, though in DFT's layers they do. Many windows rest on that, so a note gives rev-vdW-DF2's value with shared crowding where it differs. Each cycle has its own list of steps, whose choice can change a carbon-bearing precursor's growth hundreds of times, and decide whether there is any. A full layer can jam, since a step's products need their whole size in it, which can give a false lack of growth. Growth can be very sensitive to those sizes: making one residue 7% smaller cut one cycle's a hundredfold, and giving fragments that differ only in H their own sizes, in place of one, moved some onsets by over 200 K, in several functionals alike. Growth counts as the film's where it's near its composition, the precursor doesn't go on depositing with its residues, and no one foreign solid stays favoured, with over one atom a nm² of its foreign elements on the face, through all the doses (in unlimited growth, the precursor's) of the last cycle, or of most of the last ones where they swing. One usually is after some dose, so a real film may be impure. Growth doesn't count as self-limited where a longer dose of the precursor, or of a co-reactant with Al or Zn, was found to raise the deposit steeply, to several layers. All four functionals put every checked deposition from a halide, a carbonyl or RuO4 too far uphill, by about half of its enthalpy's mean size, so a lack of growth, or etching, may be false even where they agree. This model missed our pass mark against published processes (70% of each outcome right, and temperatures within 50 K, better than guessing their median and 75% in order). So did an earlier version, whose cases guided its changes. It ran at its own doses, on flat faces, and is fitted to no case, but wasn't built blind to any. Growth counted, self-limited or not, at any temperature that the paper tried, unless one foreign solid stayed favoured. The figures are rev-vdW-DF2's. Its new cases are too few for a pass. Of 6 processes that grew the metal, it grew it in 3, but all of those are just old cases with one more dose. In 6 that grew an oxide or a nitride, it grew no metal, but nothing else either. For 7 precursors, its temperatures of decomposition were a mean 219 K from the published ones (42% of the absolute temperature; +162 K with its sign), or 120 K (23%; +40 K) if their carbon can become graphite, against 85 K for guessing their median. Many of the published ones are only upper bounds, and one is disputed. On the old cases, which are no test of the changes, it grew the metal in 19 of the 24 that did (RPBE in 4, and rev-vdW-DF2 in 2 if every adsorbate crowds every other), and wrongly in 3 of the 11 that didn't. It was off by 78 K (16%; +58 K) in 18 lowest reported temperatures of growth, against 47 K for guessing, and by 267 K (50%; +255 K) in 8 of decomposition, or 126 K (24%; +37 K) with graphite, against 86 K. Temperatures outside 50 to 650 °C count as those ends, and without graphite 9 of the 15 precursors didn't decompose below 650 °C. Most of the processes that grew the metal burn the ligands of Ru, Rh or Ir, and none confirms the model's growth from a chloride, or of a silicide or an aluminide. The model also missed our pass mark on published processes for Co, Cu, Ni, Pt, W and four nitrides, with no silicide or aluminide among them. They were listed beforehand, but the model was then changed after runs on closely related cycles, and a few weren't calculated. In rev-vdW-DF2 it grew the metal in 13 of 15 that did (7 if every adsorbate crowds every other, and 4 in RPBE), though two of those were only a Cu precursor's own decomposition. The count stayed at 13 until more of nitrogen's steps were added, which made it 14, but that came after these results had been seen, so the gain is no test. It grew the metal in just 2 of 12 more that had been set aside as poorer tests. It grew a conducting nitride in 2 of 10 that did, and only from 450 °C. Of 28 that gave an oxide, another nitride or nothing, it wrongly grew the conductor in 11 (4 with that crowding), and nothing in 14. With O₂ or O₃ as the only co-reactant, all 12 processes of Co, Cu, Ni and W really gave oxides, but it gave the metal in 7. It was off by a mean 122 K (23% of the absolute temperature; +89 K with its sign) in 11 lowest reported temperatures of growth, most of all on the nitrides, against 79 K for guessing their median. In 11 temperatures of decomposition, many only bounds and none on Cu or Ni, it was off by 264 K (51%; +264 K), or 135 K (26%; +84 K) with graphite, against 66 K. Those figures count as 650 °C the 2 that didn't grow below that, and the 7 that didn't decompose (1 with graphite)."], "members": [{"member": "C49-TiSi₂(021)", "note": "No temperature can be given in RPBE. With shared crowding, none. The precursor's carbon has no sink in the model's main runs, so any that stays shuts the face, and limits the growth by assumption. A lack of deposition by the precursor alone, or a window's upper end, is therefore no sign that it's stable. In the other limit, if its carbon can also become graphite with no barrier, which may be too easy, the precursor alone first goes on depositing at 600 °C in rev-vdW-DF2. Only bare C atoms and chains become graphite, so any other fragments can jam the face, and delay that by over 100 K.", "rev-vdW-DF2": 873.0, "r²SCAN+rVV10": 923.0, "optB88-vdW": 898.0}, {"member": "C54-TiSi₂(111)", "note": "No temperature can be given in RPBE. Any metal from the precursor by itself grows at this compound face's rates, though it would soon cover the face, so such growth may be false. The precursor's carbon has no sink in the model's main runs, so any that stays shuts the face, and limits the growth by assumption. A lack of deposition by the precursor alone, or a window's upper end, is therefore no sign that it's stable. In the other limit, if its carbon can also become graphite with no barrier, which may be too easy, the precursor alone first goes on depositing at 150 °C in rev-vdW-DF2. Only bare C atoms and chains become graphite, so any other fragments can jam the face, and delay that by over 100 K. Near or below the simulated amounts of C*, DFT's layers rebuild the face or react, so their saturation is unsure, and a real face may go on reacting.", "rev-vdW-DF2": 423.0, "r²SCAN+rVV10": 448.0, "optB88-vdW": 423.0}, {"member": "C54-TiSi₂(131)", "note": "No temperature can be given in RPBE. With shared crowding, 623 K. The precursor's carbon has no sink in the model's main runs, so any that stays shuts the face, and limits the growth by assumption. A lack of deposition by the precursor alone, or a window's upper end, is therefore no sign that it's stable. In the other limit, if its carbon can also become graphite with no barrier, which may be too easy, the precursor alone first goes on depositing at 375 °C in rev-vdW-DF2. Only bare C atoms and chains become graphite, so any other fragments can jam the face, and delay that by over 100 K.", "rev-vdW-DF2": 648.0, "r²SCAN+rVV10": 923.0, "optB88-vdW": 673.0}, {"member": "TiSi(210)", "note": "No temperature can be given in RPBE. With shared crowding, 498 K. Any metal from the precursor by itself grows at this compound face's rates, though it would soon cover the face, so such growth may be false. The precursor's carbon has no sink in the model's main runs, so any that stays shuts the face, and limits the growth by assumption. A lack of deposition by the precursor alone, or a window's upper end, is therefore no sign that it's stable. In the other limit, if its carbon can also become graphite with no barrier, which may be too easy, the precursor alone first goes on depositing at 200 °C in rev-vdW-DF2. Only bare C atoms and chains become graphite, so any other fragments can jam the face, and delay that by over 100 K.", "rev-vdW-DF2": 473.0, "r²SCAN+rVV10": 523.0, "optB88-vdW": 498.0}, {"member": "Ti₅Si₃(0001)", "note": "No temperature can be given in rev-vdW-DF2, r²SCAN+rVV10, optB88-vdW and RPBE. The precursor's carbon has no sink in the model's main runs, so any that stays shuts the face, and limits the growth by assumption. A lack of deposition by the precursor alone, or a window's upper end, is therefore no sign that it's stable. In the other limit, if its carbon can also become graphite with no barrier, which may be too easy, the precursor alone still stops up to 650 °C in rev-vdW-DF2. Other residues, or fragments that don't reach bare C, can still shut the face, so that is no sign of stability either."}], "agreement": {"margin": 25.0, "all methods": {"on_each_member's_sign": {"agree": 4, "disagree": 0}, "on_each_pair's_order": {"agree": 5, "disagree": 0, "too_close_to_tell": 1}}, "r²SCAN+rVV10 against rev-vdW-DF2": {"on_each_member's_sign": {"agree": 4, "disagree": 0}, "on_each_pair's_order": {"agree": 5, "disagree": 0, "too_close_to_tell": 1}, "mean_difference": 100.0, "mean_absolute_difference_as_percent_of_the_mean_size": 16.5, "mean_absolute_difference_in_changes_between_members_as_percent_of_their_mean_size": 49.2}, "optB88-vdW against rev-vdW-DF2": {"on_each_member's_sign": {"agree": 4, "disagree": 0}, "on_each_pair's_order": {"agree": 6, "disagree": 0}, "mean_difference": 18.8, "mean_absolute_difference_as_percent_of_the_mean_size": 3.1, "mean_absolute_difference_in_changes_between_members_as_percent_of_their_mean_size": 4.9}}}, {"quantity": "the width of the film's window of self-limited growth up to 400 °C, in K (25 for each temperature in it)", "methods_and_checks": ["Our own mean-field simulations of thermal ALD on one face of the film, every 25 °C from 50 to 650 °C, with rate constants from plane-wave DFT: rev-vdW-DF2's structures and vibrations, and each functional's single points. Doses are 10 Pa of the precursor for 2 s and 100 Pa of each co-reactant for 10 s. optB88-vdW is close kin to rev-vdW-DF2, and RPBE has no dispersion, which can give a molecule a false barrier to landing. The model has only the film's own surface and buries free carbon only where a quantity says so, so it can miss the decomposition that ends a real window. It assumes that by-products never return, so that an uphill cycle can run, that a dose of Si or B limits itself, and that just one layer of a compound film can react in a cycle, and mixes freely. It also assumes that H and a co-reactant's own species don't crowd the precursor's, though in DFT's layers they do. Many windows rest on that, so a note gives rev-vdW-DF2's value with shared crowding where it differs. Each cycle has its own list of steps, whose choice can change a carbon-bearing precursor's growth hundreds of times, and decide whether there is any. A full layer can jam, since a step's products need their whole size in it, which can give a false lack of growth. Growth can be very sensitive to those sizes: making one residue 7% smaller cut one cycle's a hundredfold, and giving fragments that differ only in H their own sizes, in place of one, moved some onsets by over 200 K, in several functionals alike. Growth counts as the film's where it's near its composition, the precursor doesn't go on depositing with its residues, and no one foreign solid stays favoured, with over one atom a nm² of its foreign elements on the face, through all the doses (in unlimited growth, the precursor's) of the last cycle, or of most of the last ones where they swing. One usually is after some dose, so a real film may be impure. Growth doesn't count as self-limited where a longer dose of the precursor, or of a co-reactant with Al or Zn, was found to raise the deposit steeply, to several layers. All four functionals put every checked deposition from a halide, a carbonyl or RuO4 too far uphill, by about half of its enthalpy's mean size, so a lack of growth, or etching, may be false even where they agree. This model missed our pass mark against published processes (70% of each outcome right, and temperatures within 50 K, better than guessing their median and 75% in order). So did an earlier version, whose cases guided its changes. It ran at its own doses, on flat faces, and is fitted to no case, but wasn't built blind to any. Growth counted, self-limited or not, at any temperature that the paper tried, unless one foreign solid stayed favoured. The figures are rev-vdW-DF2's. Its new cases are too few for a pass. Of 6 processes that grew the metal, it grew it in 3, but all of those are just old cases with one more dose. In 6 that grew an oxide or a nitride, it grew no metal, but nothing else either. For 7 precursors, its temperatures of decomposition were a mean 219 K from the published ones (42% of the absolute temperature; +162 K with its sign), or 120 K (23%; +40 K) if their carbon can become graphite, against 85 K for guessing their median. Many of the published ones are only upper bounds, and one is disputed. On the old cases, which are no test of the changes, it grew the metal in 19 of the 24 that did (RPBE in 4, and rev-vdW-DF2 in 2 if every adsorbate crowds every other), and wrongly in 3 of the 11 that didn't. It was off by 78 K (16%; +58 K) in 18 lowest reported temperatures of growth, against 47 K for guessing, and by 267 K (50%; +255 K) in 8 of decomposition, or 126 K (24%; +37 K) with graphite, against 86 K. Temperatures outside 50 to 650 °C count as those ends, and without graphite 9 of the 15 precursors didn't decompose below 650 °C. Most of the processes that grew the metal burn the ligands of Ru, Rh or Ir, and none confirms the model's growth from a chloride, or of a silicide or an aluminide. The model also missed our pass mark on published processes for Co, Cu, Ni, Pt, W and four nitrides, with no silicide or aluminide among them. They were listed beforehand, but the model was then changed after runs on closely related cycles, and a few weren't calculated. In rev-vdW-DF2 it grew the metal in 13 of 15 that did (7 if every adsorbate crowds every other, and 4 in RPBE), though two of those were only a Cu precursor's own decomposition. The count stayed at 13 until more of nitrogen's steps were added, which made it 14, but that came after these results had been seen, so the gain is no test. It grew the metal in just 2 of 12 more that had been set aside as poorer tests. It grew a conducting nitride in 2 of 10 that did, and only from 450 °C. Of 28 that gave an oxide, another nitride or nothing, it wrongly grew the conductor in 11 (4 with that crowding), and nothing in 14. With O₂ or O₃ as the only co-reactant, all 12 processes of Co, Cu, Ni and W really gave oxides, but it gave the metal in 7. It was off by a mean 122 K (23% of the absolute temperature; +89 K with its sign) in 11 lowest reported temperatures of growth, most of all on the nitrides, against 79 K for guessing their median. In 11 temperatures of decomposition, many only bounds and none on Cu or Ni, it was off by 264 K (51%; +264 K), or 135 K (26%; +84 K) with graphite, against 66 K. Those figures count as 650 °C the 2 that didn't grow below that, and the 7 that didn't decompose (1 with graphite)."], "members": [{"member": "C49-TiSi₂(021)", "note": "The precursor's carbon has no sink in the model's main runs, so any that stays shuts the face, and limits the growth by assumption. A lack of deposition by the precursor alone, or a window's upper end, is therefore no sign that it's stable. In the other limit, if its carbon can also become graphite with no barrier, which may be too easy, the precursor alone first goes on depositing at 600 °C in rev-vdW-DF2. Only bare C atoms and chains become graphite, so any other fragments can jam the face, and delay that by over 100 K. Near or below the simulated amounts of SiCl*, DFT's layers rebuild the face or react, so their saturation is unsure, and a real face may go on reacting.", "rev-vdW-DF2": 0.0, "r²SCAN+rVV10": 0.0, "optB88-vdW": 0.0, "RPBE": 0.0}, {"member": "C54-TiSi₂(111)", "note": "Any metal from the precursor by itself grows at this compound face's rates, though it would soon cover the face, so such growth may be false. The precursor's carbon has no sink in the model's main runs, so any that stays shuts the face, and limits the growth by assumption. A lack of deposition by the precursor alone, or a window's upper end, is therefore no sign that it's stable. In the other limit, if its carbon can also become graphite with no barrier, which may be too easy, the precursor alone first goes on depositing at 150 °C in rev-vdW-DF2. Only bare C atoms and chains become graphite, so any other fragments can jam the face, and delay that by over 100 K. Near or below the simulated amounts of C* and Si*, DFT's layers rebuild the face or react, so their saturation is unsure, and a real face may go on reacting.", "rev-vdW-DF2": 0.0, "r²SCAN+rVV10": 0.0, "optB88-vdW": 0.0, "RPBE": 0.0}, {"member": "C54-TiSi₂(131)", "note": "The precursor's carbon has no sink in the model's main runs, so any that stays shuts the face, and limits the growth by assumption. A lack of deposition by the precursor alone, or a window's upper end, is therefore no sign that it's stable. In the other limit, if its carbon can also become graphite with no barrier, which may be too easy, the precursor alone first goes on depositing at 375 °C in rev-vdW-DF2. Only bare C atoms and chains become graphite, so any other fragments can jam the face, and delay that by over 100 K. Near or below the simulated amounts of Si*, DFT's layers rebuild the face or react, so their saturation is unsure, and a real face may go on reacting.", "rev-vdW-DF2": 0.0, "r²SCAN+rVV10": 0.0, "optB88-vdW": 0.0, "RPBE": 0.0}, {"member": "TiSi(210)", "note": "Any metal from the precursor by itself grows at this compound face's rates, though it would soon cover the face, so such growth may be false. The precursor's carbon has no sink in the model's main runs, so any that stays shuts the face, and limits the growth by assumption. A lack of deposition by the precursor alone, or a window's upper end, is therefore no sign that it's stable. In the other limit, if its carbon can also become graphite with no barrier, which may be too easy, the precursor alone first goes on depositing at 200 °C in rev-vdW-DF2. Only bare C atoms and chains become graphite, so any other fragments can jam the face, and delay that by over 100 K.", "rev-vdW-DF2": 0.0, "r²SCAN+rVV10": 0.0, "optB88-vdW": 0.0, "RPBE": 0.0}, {"member": "Ti₅Si₃(0001)", "note": "The precursor's carbon has no sink in the model's main runs, so any that stays shuts the face, and limits the growth by assumption. A lack of deposition by the precursor alone, or a window's upper end, is therefore no sign that it's stable. In the other limit, if its carbon can also become graphite with no barrier, which may be too easy, the precursor alone still stops up to 650 °C in rev-vdW-DF2. Other residues, or fragments that don't reach bare C, can still shut the face, so that is no sign of stability either.", "rev-vdW-DF2": 0.0, "r²SCAN+rVV10": 0.0, "optB88-vdW": 0.0, "RPBE": 0.0}], "agreement": {"margin": 25.0, "all methods but RPBE": {"on_each_member's_sign": {"agree": 0, "disagree": 0, "too_close_to_tell": 5}, "on_each_pair's_order": {"agree": 0, "disagree": 0, "too_close_to_tell": 10}}, "all methods": {"on_each_member's_sign": {"agree": 0, "disagree": 0, "too_close_to_tell": 5}, "on_each_pair's_order": {"agree": 0, "disagree": 0, "too_close_to_tell": 10}}, "r²SCAN+rVV10 against rev-vdW-DF2": {"on_each_member's_sign": {"agree": 0, "disagree": 0, "too_close_to_tell": 5}, "on_each_pair's_order": {"agree": 0, "disagree": 0, "too_close_to_tell": 10}, "mean_difference": 0.0, "mean_absolute_difference_as_percent_of_the_mean_size": null, "mean_absolute_difference_in_changes_between_members_as_percent_of_their_mean_size": null}, "optB88-vdW against rev-vdW-DF2": {"on_each_member's_sign": {"agree": 0, "disagree": 0, "too_close_to_tell": 5}, "on_each_pair's_order": {"agree": 0, "disagree": 0, "too_close_to_tell": 10}, "mean_difference": 0.0, "mean_absolute_difference_as_percent_of_the_mean_size": null, "mean_absolute_difference_in_changes_between_members_as_percent_of_their_mean_size": null}, "RPBE against rev-vdW-DF2": {"on_each_member's_sign": {"agree": 0, "disagree": 0, "too_close_to_tell": 5}, "on_each_pair's_order": {"agree": 0, "disagree": 0, "too_close_to_tell": 10}, "mean_difference": 0.0, "mean_absolute_difference_as_percent_of_the_mean_size": null, "mean_absolute_difference_in_changes_between_members_as_percent_of_their_mean_size": null}}}]}